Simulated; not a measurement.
{"series": "The 180° wall on (21-30), an IDB* with a kink every 2½ cells, whose step moves those kinks, in AlN, with Sc in place of Al paired with Sc in place of Al, neutral, at (0.333, 0.667, 0) and (−0.667, −0.333, 0) of the non-polar parent's cell", "what_changes": "the cell's width", "about": "These values are gathered from the members' own records, and the series may have further members that aren't given here. A pair of members is compared in the methods that have both. The methods disagree on it if two put it in opposite orders, each by more than any stated margin, and it's otherwise too close to tell if one is within that margin. Signs are counted likewise. A percentage is null where the mean size is within the margin. Agreement between methods doesn't show that they're right.", "quantities": [{"quantity": "the defect's binding energy to the wall, in eV", "methods_and_checks": ["Plane-wave PAW DFT at 0 K in the DFT code. The structures are r²SCAN+rVV10's, and the other methods are single points on those, scaled to their own lattices. No measured binding energy was found. In cells of 1.5 to 2.25 times the area, those of 54 cases in wurtzites changed on average by 7% of their mean size (one more took another form), three in PbTiO₃ by 27% and nine in HfO₂ by 23%."], "members": [{"member": "one defect to 82 Å²", "r²SCAN+rVV10": 0.051, "r²SCAN": 0.044, "PBEsol": 0.065, "LDA": 0.07, "HSE06": 0.054}, {"member": "one defect to 123 Å²", "r²SCAN+rVV10": 0.055, "r²SCAN": 0.048, "PBEsol": 0.069, "LDA": 0.074, "HSE06": 0.059}], "agreement": {"margin": 0.02, "all methods": {"on_each_member's_sign": {"agree": 2, "disagree": 0}, "on_each_pair's_order": {"agree": 0, "disagree": 0, "too_close_to_tell": 1}}, "r²SCAN against r²SCAN+rVV10": {"on_each_member's_sign": {"agree": 2, "disagree": 0}, "on_each_pair's_order": {"agree": 0, "disagree": 0, "too_close_to_tell": 1}, "mean_difference": -0.007, "mean_absolute_difference_as_percent_of_the_mean_size": 13.2, "mean_absolute_difference_in_changes_between_members_as_percent_of_their_mean_size": null}, "PBEsol against r²SCAN+rVV10": {"on_each_member's_sign": {"agree": 2, "disagree": 0}, "on_each_pair's_order": {"agree": 0, "disagree": 0, "too_close_to_tell": 1}, "mean_difference": 0.014, "mean_absolute_difference_as_percent_of_the_mean_size": 26.4, "mean_absolute_difference_in_changes_between_members_as_percent_of_their_mean_size": null}, "LDA against r²SCAN+rVV10": {"on_each_member's_sign": {"agree": 2, "disagree": 0}, "on_each_pair's_order": {"agree": 0, "disagree": 0, "too_close_to_tell": 1}, "mean_difference": 0.019, "mean_absolute_difference_as_percent_of_the_mean_size": 35.8, "mean_absolute_difference_in_changes_between_members_as_percent_of_their_mean_size": null}, "HSE06 against r²SCAN+rVV10": {"on_each_member's_sign": {"agree": 2, "disagree": 0}, "on_each_pair's_order": {"agree": 0, "disagree": 0, "too_close_to_tell": 1}, "mean_difference": 0.0035, "mean_absolute_difference_as_percent_of_the_mean_size": 6.6, "mean_absolute_difference_in_changes_between_members_as_percent_of_their_mean_size": null}}}, {"quantity": "the highest climb to pass the defect, in the harder direction, less the clean wall's barrier, in eV", "methods_and_checks": ["Plane-wave PAW DFT at 0 K in the DFT code. The structures are r²SCAN+rVV10's, and the other methods are single points on those, scaled to their own lattices. These barriers are for a periodic cell, and none has been checked against a measurement. In AlN eight defects' effects on one changed by 100% of their mean size, on average, in a cell of twice the area."], "members": [{"member": "one defect to 82 Å²", "r²SCAN+rVV10": 0.118, "r²SCAN": 0.116, "PBEsol": 0.083, "LDA": 0.089, "HSE06": 0.103}, {"member": "one defect to 123 Å²", "r²SCAN+rVV10": 0.095, "r²SCAN": 0.095, "PBEsol": 0.08, "LDA": 0.083, "HSE06": 0.089}], "agreement": {"margin": 0.02, "all methods": {"on_each_member's_sign": {"agree": 2, "disagree": 0}, "on_each_pair's_order": {"agree": 0, "disagree": 0, "too_close_to_tell": 1}}, "r²SCAN against r²SCAN+rVV10": {"on_each_member's_sign": {"agree": 2, "disagree": 0}, "on_each_pair's_order": {"agree": 1, "disagree": 0}, "mean_difference": -0.001, "mean_absolute_difference_as_percent_of_the_mean_size": 0.9, "mean_absolute_difference_in_changes_between_members_as_percent_of_their_mean_size": 8.7}, "PBEsol against r²SCAN+rVV10": {"on_each_member's_sign": {"agree": 2, "disagree": 0}, "on_each_pair's_order": {"agree": 0, "disagree": 0, "too_close_to_tell": 1}, "mean_difference": -0.025, "mean_absolute_difference_as_percent_of_the_mean_size": 23.5, "mean_absolute_difference_in_changes_between_members_as_percent_of_their_mean_size": 87.0}, "LDA against r²SCAN+rVV10": {"on_each_member's_sign": {"agree": 2, "disagree": 0}, "on_each_pair's_order": {"agree": 0, "disagree": 0, "too_close_to_tell": 1}, "mean_difference": -0.0205, "mean_absolute_difference_as_percent_of_the_mean_size": 19.2, "mean_absolute_difference_in_changes_between_members_as_percent_of_their_mean_size": 73.9}, "HSE06 against r²SCAN+rVV10": {"on_each_member's_sign": {"agree": 2, "disagree": 0}, "on_each_pair's_order": {"agree": 0, "disagree": 0, "too_close_to_tell": 1}, "mean_difference": -0.0105, "mean_absolute_difference_as_percent_of_the_mean_size": 9.9, "mean_absolute_difference_in_changes_between_members_as_percent_of_their_mean_size": 39.1}}}]}